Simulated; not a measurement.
{"formula": "Ca2TeO5", "space_group": "P2_1/c", "property": "band gap", "method": {"name": "HSE06, without phonons or spin–orbit coupling, but for the values that name the coupling", "program": "dft", "known_error": "In our tests on crystals other than halides to which it gave 4 to 6 eV, HSE06 missed 14 measured band gaps by 0.4 eV on average, nearly always too narrow, and 28 edges of absorption by as much, either way."}, "notes": ["The change that spin–orbit coupling makes to the gap is from HSE06 made self-consistent with it.", "Coordinates of k are in the reciprocal axes of the conventional cell."], "values": {"band_gap_eV": 4.53, "gap_type": "indirect", "valence_top_at": "zone-boundary point k = (0, 0.5, 0.5)", "conduction_bottom_at": "Γ", "least_direct_gap_eV": 4.57, "least_direct_gap_at": "Γ", "band_gap_with_spin_orbit_eV": 4.53, "least_direct_gap_with_spin_orbit_eV": 4.57}, "structure": {"cell": {"a": 7.441, "b": 5.367, "c": 11.075, "beta": 108.29}, "sites": [["Ca", "4e", 0.1558, 0.0603, 0.3171], ["Ca", "4e", 0.3405, 0.5048, 0.1358], ["Te", "2a", 0, 0, 0], ["Te", "2b", 0.5, 0, 0], ["O", "4e", 0.0174, 0.2382, 0.619], ["O", "4e", 0.1079, 0.7118, 0.6411], ["O", "4e", 0.2511, 0.1348, 0.9997], ["O", "4e", 0.3982, 0.6973, 0.9229], ["O", "4e", 0.4471, 0.1609, 0.8362]], "relaxed_in": "r²SCAN", "starting_structure": "a guess, made by putting other elements into another crystal's structure, and relaxing or resizing it with learned potentials"}, "ground_state": {"method": "r²SCAN", "program": "dft", "energy_above_hull_meV_per_atom": 2, "band_gap_eV": 3.4, "band_gap_with_spin_orbit_eV": 3.41, "magnetic_order": "none"}, "run_times": {"this_property": ["HSE06 single point with band energies, 2 runs (32 atoms, 12 k-points): 24 s (bands at 6 k-points) and 24 s (bands at 1 k-point) on 16 vCPUs (AMD EPYC).", "HSE06+SOC single point with band energies (32 atoms, 12 k-points, bands at 1 k-point): 91 s on 32 vCPUs (AMD EPYC).", "Together these used 61 vCPU-minutes."]}}